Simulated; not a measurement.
{"fragment": "SiH3", "formula": "SiH3", "covered_by": "F*, about 19.6 a nm²", "face": "TaSi₂(10-12)", "about": "Part of a network of reactions for the thermal atomic layer deposition of TaSi2 on itself. The slab was cut from the crystal at rev-vdW-DF2's lattice (a = 4.800, c = 6.586 Å), and is 7.6 Å thick, with its lowest 52% of atoms held and Si outermost. In rev-vdW-DF2 it had the lowest surface energy of 24 endings of 6 low-index faces that aren't polar, each in its smallest cell, at chemical potentials midway between those of the film's equilibria with its two neighbouring solids. In rev-vdW-DF2's tests of this slab with Cl, CO and an adatom, a finer k-mesh than the energies' moved an energy of adsorption by up to 0.009 eV (0.6%), a wider cell (where the site was the same) by 0.01 eV (0.7%), and more held layers by 0.06 eV (3.8%), where the percentages are of those energies' mean size.", "method": "Plane-wave PAW DFT. rev-vdW-DF2 made the structures and vibrations, from starts that learned potentials proposed, and r²SCAN+rVV10, optB88-vdW and RPBE are single points on those structures. optB88-vdW is close kin to rev-vdW-DF2, so their agreement shows little. RPBE has no dispersion, so it binds large fragments too weakly, to the slab and to each other. A star marks what is adsorbed. Energies are electronic, with no zero-point energy unless they say so. PET-MAD ran with D3 dispersion.", "no_result": "In DFT no start left it on the surface with the layer and the slab whole, and with no bond to a spectator that would count here as another species. That doesn't show that it can't bind.", "run_times": ["a search for a fragment's layers with the learned potential PET-MAD (123 atoms): 4,101 s on 16 vCPUs (AMD EPYC).", "anneals by molecular dynamics, and relaxations with a learned potential, and not DFT (117 atoms): 103 s on one shared H100.", "relaxations with a learned potential, and not DFT, 2 runs (117 to 121 atoms): 3 to 5 s each on one shared H100.", "rev-vdW-DF2 relaxation of a slab, 8 runs (117 to 121 atoms): 103 to 503 s each on 16 vCPUs (AMD EPYC, Intel Xeon).", "rev-vdW-DF2 single point on a slab, with a search for lower electronic states, 3 runs (117 atoms): 29 to 1,069 s each on 16 vCPUs (AMD EPYC, Intel Xeon).", "a search for a fragment's poses with the learned potential PET-MAD (91 atoms): 136 s on 16 vCPUs (AMD EPYC).", "a search for a fragment's poses among spectators with the learned potential PET-MAD (121 atoms): 1,533 s on 16 vCPUs (AMD EPYC).", "r²SCAN+rVV10 single point on a slab, with a search for lower electronic states (117 atoms): 524 s on 16 vCPUs (Intel Xeon).", "optB88-vdW single point on a slab, with a search for lower electronic states (117 atoms): 223 s on 16 vCPUs (Intel Xeon).", "RPBE single point on a slab, with a search for lower electronic states (117 atoms): 70 s on 16 vCPUs (AMD EPYC)."]}